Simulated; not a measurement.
{"reaction": "SnCl2 + Al(N(CH3)2)3 → Sn(N(CH3)2)Cl + Al(N(CH3)2)2Cl", "what": "Exchange of ligands in the gas: Cl on Sn changes places with N(CH3)2 on the Al of Al(N(CH3)2)3.", "about": "One reaction of two uncharged molecules in the gas. The first is a precursor for atomic layer or chemical vapour deposition, a fragment of one or the product of its earlier exchanges, and the other a co-reactant, etchant, by-product or radical that it may meet. Such reactions run where doses overlap, and are only analogues of those on a surface. The reaction was listed by rule, so the same pair may react faster in another way, and its molecules may never have been made. Each is taken as a monomer, though some, such as BH3 and many of Al's, dimerise. Formulas show which atoms are joined, and no multiple bonds.", "method": {"program": "PySCF 2.15.1, in Gaussian basis sets with density fitting. Elements beyond Kr have scalar-relativistic core potentials, and lighter ones no relativity.", "search": "The learned potential OrbMol-v2 searched each molecule's shapes, conformers and spins. It sought the path from random guesses with the bonds half made, and by drawing the free molecules together, and followed each saddle down on both sides. Isomers of one complex are taken to interconvert freely.", "structures": "The lowest few forms of each molecule and the lowest path's saddles were relaxed in ωB97X-D3(BJ), in def2-TZVP with def2-SVP on C and H. So were that path's intermediates, and the reactants' complex and the deepest one where the potential binds them by over 34 kJ/mol, in one whole spin. That functional also gave the harmonic vibrations (by finite differences), the dipoles, the Mayer bond orders and the Hirshfeld charges, whose free atoms are spherical, spin-restricted Hartree–Fock ones.", "energies": "Single points on those structures in def2-TZVPD, with no counterpoise correction. ωB97M-V is the main method, and each molecule has the spin that is lowest in it. Open shells are unrestricted, and so is a singlet saddle, pair's complex or molecule with a partly filled d shell, where ωB97X-D3(BJ) finds that lower. Those states were tested for stability only in that functional, from which the others start. The d⁰ molecules of Cr, Ru and Os were tested too, unless a doubt says otherwise, but are taken as open shells only where all four functionals prefer that by 8 kJ/mol or more, since exact exchange favours it. Other singlet molecules are restricted and untested. r²SCAN has no exact exchange, and usually puts barriers too low. Spin–orbit coupling is left out, but for the levels of free O, OH and halogen atoms, which are from separate first-order PBE0 runs in our DFT code.", "thermal_terms": "Ideal gases at 1 bar, of rigid rotors with unscaled harmonic vibrations, each in one conformer. The entropy of modes under about 100 cm⁻¹ is damped by Grimme's formula. All the methods share these terms.", "rates": "Transition-state theory from the free reactants over each saddle, with Eckart's tunnelling. That is in series with their meeting, as hard spheres 5 Å across, and with the products' parting, by detailed balance with such a meeting (or for a single product, with its falling apart at kT/h). They're forward rates, in the limit of high pressure, with any complex in a steady state. An error of 10 kJ/mol changes one eightfold at 300 °C. The shared entropies' error can be tenfold too, and isn't in the spread."}, "known_errors": ["Against measurements on small molecules, ωB97M-V missed three of our five marks. Its reaction enthalpies are off by 7 kJ/mol on average (8%) in 27 cases with no transition metal, which passed, and by 20 (24%) in 14 with one, which missed. Its 16 rates of abstraction are off threefold on average, which passed. Its 12 other rates are off twentyfold, and their changes between like cases by 106%, which missed. The worst are its only two of transition metals: Ti(NMe2)4 with NH3 is ten million times too slow, for no known reason, and Fe(CO)4 with H2, which changes spin, 20,000 times too fast. Its 20 activation energies are off by 7 kJ/mol (42%), which missed. In that order CCSD(T), which lacks that Ti case, is off by 6%, 16%, elevenfold, eightfold and 21%. Four more cases have no calculated rate. Nearly all the rates are of silanes and germanes, and none is of Mo, W, Ru, Rh or Ir, nor of an exchange between centres, a silylation, an addition to an oxo or a transfer of O.", "In 47 random cases with a rate, most of them small, a separate search from other random starts gave one over ten times higher in 1 (2%), by 300,000 times, and over ten times lower in 2.", "DFT refines only the potential's lowest saddle for a stage, unless that fails. "], "molecules": {"SnCl2": {"spin": "singlet", "reacting_bonds": ["Sn–Cl 2.35 Å, order 1.01"], "charges_e": ["Sn +0.49"], "dipole_D": 3.31, "symmetry_number": 2}, "Al(N(CH3)2)3": {"spin": "singlet", "reacting_bonds": ["Al–N 1.78 Å, order 1.11"], "charges_e": ["Al +0.58"], "dipole_D": 0.0, "symmetry_number": 6}, "Sn(N(CH3)2)Cl": {"spin": "singlet", "reacting_bonds": ["Sn–N 2.01 Å, order 1.04"], "charges_e": ["Sn +0.40"], "dipole_D": 3.22, "symmetry_number": 1}, "Al(N(CH3)2)2Cl": {"spin": "singlet", "reacting_bonds": ["Al–Cl 2.10 Å, order 1.13"], "charges_e": ["Al +0.57"], "dipole_D": 2.26, "symmetry_number": 2}}, "reaction_enthalpy_at_298_K_kJ_mol": {"ωB97M-V": -8.1, "PW6B95-D3(BJ)": -6.6, "PBE0-D3(BJ)": -10.8, "r²SCAN-D4": -13.6, "range": "7.0 kJ/mol, 72% of their mean size", "signs": "agree"}, "of_which_zero_point_kJ_mol": 1.5, "reaction_entropy_at_298_K_J_mol_K": 15.0, "ωB97M-V_reaction_free_energy_at_1_bar_kJ_mol": {"100 °C": -13.8, "200 °C": -15.4, "300 °C": -17.1, "400 °C": -18.8}, "paths": [{"whole_spin": "singlet", "tries": 88, "path": "The lowest found. A lower one may exist.", "stages": [{"no_barrier": "On the potential the free reactants can fall together into the products' complex with no barrier. ωB97X-D3(BJ) single points at 24 places on that approach, from +4 to -247 kJ/mol over those molecules in their lowest spins, show none over 4 kJ/mol, though one between two of them wouldn't show, and that functional and basis tend to bind more than ωB97M-V does."}], "lowest_complexes_found": [{"what": "the products' complex", "enthalpy_over_the_free_reactants_at_298_K_kJ_mol": {"ωB97M-V": -222.6, "PW6B95-D3(BJ)": -212.1, "PBE0-D3(BJ)": -219.8, "r²SCAN-D4": -218.7, "range": "10.5 kJ/mol, 5% of their mean size", "signs": "agree"}, "entropy_at_298_K_J_mol_K": -207.3, "parting": ["Sn–Cl 4.57 Å, order 0.00", "Al–N 1.94 Å, order 0.69"], "forming": ["Sn–N 2.24 Å, order 0.48", "Al–Cl 2.14 Å, order 1.13"], "other_bonds_between_the_two": ["Sn–N 2.24 Å, order 0.48"], "charge_on_the_first_reactants_atoms_e": -0.16}]}], "rates": {"no_saddle": "The methods enter only by the reaction's free energy, so their agreement says nothing of the rate's error.", "°C": [100, 200, 300, 400], "log10_rate_constant_cm3_per_molecule_and_s": {"hard spheres": [-9.6, -9.6, -9.5, -9.5]}, "ωB97M-V_log10_chance_per_collision": [0.0, 0.0, 0.0, 0.0], "ωB97M-V_limited_at_300_°C_by": "the reactants' meeting, so this is only a ceiling, and the need to line up can make the real rate far lower"}, "doubts": ["Some of these results are doubtful; see the notes after them."], "notes_on_the_results": {"doubts": ["At 100 °C and 1 bar a complex's free energy in ωB97M-V is 131 kJ/mol under both the free reactants' and the products'. So once collisions have cooled it the pair can be held there, and the products may come far more slowly than this rate, which counts only free reactants."]}, "run_times": ["search over shapes, conformers and spins, with the learned potential OrbMol-v2, 3 runs (3 to 20 atoms): 10 to 57 s each on 4 vCPUs (AMD EPYC).", "ωB97X-D3(BJ) relaxations and vibrations, and single points in four functionals, in PySCF (3 atoms): 57 s on 4 vCPUs (AMD EPYC).", "search over shapes, conformers and spins, with the learned potential OrbMol-v2 (28 atoms): 123 s on 16 vCPUs (AMD EPYC).", "ωB97X-D3(BJ) relaxations and vibrations, and single points in four functionals, in PySCF (28 atoms): 1,302 s on 16 vCPUs (AMD EPYC).", "ωB97X-D3(BJ) relaxations and vibrations, and single points in four functionals, in PySCF, 2 runs (11 to 20 atoms): 248 to 1,005 s each on 8 vCPUs (AMD EPYC).", "search for a reaction's path, with the learned potential OrbMol-v2 (31 atoms): 1,409 s on 16 vCPUs (AMD EPYC).", "ωB97X-D3(BJ) single points along a path, in PySCF (31 atoms): 1,018 s on 16 vCPUs (AMD EPYC).", "ωB97X-D3(BJ) relaxation of a complex, its vibrations, and single points in four functionals, in PySCF (31 atoms): 7,866 s on 16 vCPUs (AMD EPYC)."]}